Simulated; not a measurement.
{"material": "P2₁/m TiS₃(001) on I4/mcm CsN₃(101)", "family": "junctions of semiconductors and insulators", "design": {"substrate": "CsN3", "film": "TiS3", "fit": 1}, "method": "One abrupt interface between two stoichiometric slabs in vacuum, at 0 K, with the film strained to the substrate. Indices are on the axes of each space group's standard setting. Each crystal was relaxed beforehand in r²SCAN+rVV10 in VASP. The learned potential PET-MAD ranked its faces and endings, and with D3 chose the arrangement, and but for magnetic metals and some other magnets set the film's thinning and inner displacements and each slab's far face, which DFT holds as they are. r²SCAN+rVV10 in our DFT code (PAW, 480 eV, dipole correction) relaxed up to 6 Å on each side of the interface, and the same atoms of each slab alone, for up to three pairs of endings. The values are those of the pair with the highest work of separation less the cost of its two cuts, which is the potential's less what the bare slabs gain in DFT. Band edges are those of the unstrained bulk crystals in HSE06, plus any spin–orbit shift from r²SCAN in VASP, lined up by the atoms' potentials in each slab's middle, and followed to the interface along any field there.", "check_against_measurements": {"summary": "The valence offsets were compared with published measurements on 103 pairs, whatever face was measured, and the conduction offsets on 40, many of them derived from measured gaps. They were 0.91 and 0.93 eV off (root mean square). Half of the valence offsets were within 0.38 eV, but 19 missed by over 1 eV, and the worst by 3.9 eV. Sorted afterwards, those with a face that is said to be made neutral by a partly filled plane, or with a warning of a field, did no better than predicting no change, and those with a gap of over 6 eV were about 1.2 eV off. The work and the dipole are unchecked. About a fifth of the library was added after this comparison: most of its magnets, ordered alloys and semimetals, every crystal of over 24 atoms, and those with Pr, Nd or a noble gas.", "properties": {"valence offset": {"bar": "missed, with a mean error in a change of 0.92 eV, against a bar of 0.35 and 1.76 for predicting no change", "least_change_taken_as_resolved": "0.95 eV"}, "conduction offset": {"bar": "missed, with a mean error in a change of 0.70 eV, against a bar of 0.35 and 1.42 for predicting no change", "least_change_taken_as_resolved": "0.95 eV"}}}, "known_limit": "Our DFT code often warns that a k-mesh, which is shifted off Γ, lacks the crystal's symmetry. For 107 bulk crystals with that warning, the HSE06 gaps were within 0.1 eV of VASP's. Its effect on the slabs is untested.", "warnings": ["Nothing tests how far the two crystals would react in time, or whether this interface could be grown. Other faces, endings or oxygen contents can give very different values."], "caution": "Some of these results are doubtful; see the notes after them.", "substrate": {"formula": "CsN3", "space_group": "I4/mcm", "lattice_lengths_A": [6.496, 6.496, 7.977], "face": "(101)", "cells_in_the_ending": 2, "outer_planes_before_relaxing": "N, N at 0.6 Å, N at 1.3 Å, Cs₂ at 1.9 Å", "on_the_relaxed_bare_face": "each element's outermost atom lies at a depth of 0.0 Å for N and 1.1 Å for Cs", "hse06_gap_eV": 5.4, "r2scan_rvv10_gap_without_spin_orbit_coupling_eV": 4.51, "spin_orbit_coupling_included": true, "bare_ionisation_energy_eV": 6.08, "bare_electron_affinity_eV": 0.68}, "film": {"formula": "TiS3", "space_group": "P2_1/m", "lattice_lengths_A": [4.988, 3.403, 8.81], "face": "(001)", "cells_in_the_ending": 1, "outer_planes_before_relaxing": "S₂, Ti at 1.5 Å, S at 2.4 Å", "on_the_relaxed_bare_face": "each element's outermost atom lies at a depth of 0.0 Å for S and 1.5 Å for Ti", "note": "The lattice lengths are the unstrained crystal's, and the bare levels the strained film's.", "hse06_gap_eV": 1.09, "r2scan_rvv10_gap_without_spin_orbit_coupling_eV": 0.49, "spin_orbit_coupling_included": false, "bare_ionisation_energy_eV": 5.73, "bare_electron_affinity_eV": 4.64}, "fit": "4 cells of TiS₃(001) on 2 of CsN₃(101), with [010] along [010], in 66.8 Å² and 160 atoms; the film is strained by +3.1% and −4.5% in the plane and +1.3% along its normal", "values": {"valence_offset_eV": 0.42, "conduction_offset_eV": -3.9, "work_of_separation_J_per_m2": 0.22, "shortest_distance_across_A": 3.1, "interface_dipole_eV": 0.07, "alignment": "straddling (type I), with the lower conduction edge in TiS₃ and the higher valence edge in TiS₃"}, "standard_errors": {}, "definitions": {"valence_offset_eV": "The film's valence edge less the substrate's.", "conduction_offset_eV": "The film's conduction edge less the substrate's.", "work_of_separation_J_per_m2": "The energy to part the interface into two relaxed slabs, with the film still strained.", "shortest_distance_across_A": "The shortest distance between an atom of the substrate and one of the film.", "interface_dipole_eV": "How far joining raises the film's levels against the substrate's, from where a common vacuum level puts them."}, "search": ["the learned potential PET-MAD, with D3's dispersion, relaxed 32 placings of 2 pairs of endings, and has a work of separation of 0.28 J/m² for this one", "CsN₃(101) is made neutral by a partly filled outer plane, and ends, before relaxing and in 2 cells of its face, in N, N at 0.6 Å, N at 1.3 Å, Cs₂ at 1.9 Å", "TiS₃ ends, before relaxing and in one cell of its face, in S₂, Ti at 1.5 Å, S at 2.4 Å"], "other_endings": ["in the same DFT with CsN₃ ending in Cs, N₂ at 0.6 Å, N₂ at 1.3 Å, N₂ at 1.9 Å, which ranks 0.07 J/m² behind: valence offset −0.02 eV, conduction offset −4.34 eV, dipole +0.53 eV and work of separation 0.16 J/m², with a bare ionisation energy of 5.18 eV for CsN₃ and S–N nearest across (its joined cell's furthest atom, of N, moved 0.33 Å; less sure, for a rearranged bare slab)"], "bonding": "shortest distance across 3.10 Å (S–N, the film's atom first); contacts within 1.17 times their covalent radii and 0.7 Å of both atoms' shortest: S–Cs 4.5 per nm² at 3.87–3.89 Å", "structure": {"cell_A": [[3.469, 5.493, 0.0], [-8.698, 5.493, 0.0], [0.0, 0.0, 60.48]], "symbols": "N N N Cs Cs N N N N N N Cs Cs N N N N N N Cs Cs N N N N N N Cs Cs N N N N N N Cs Cs N N N N N N Cs Cs N N N N N N Cs Cs N N N N N N Cs Cs N N N S S Ti S S Ti S S S S Ti S S Ti S S S S Ti S S Ti S S S S Ti S S Ti S S S S Ti S S Ti S S S S Ti S S Ti S S S S Ti S S Ti S S S S Ti S S Ti S S S S Ti S S Ti S S S S Ti S S Ti S S S S Ti S S Ti S S S S Ti S S Ti S S", "substrate_atoms": 64, "positions_from_the_learned_potential_A": [[-4.2, 3.27, 7.34], [-1.84, 8.67, 7.7], [-2.96, 8.55, 8.09], [-4.9, 10.77, 8.58], [-2.37, 5.49, 8.45], [0.82, 6.14, 9.42], [-5.4, 6.26, 9.37], [-2.66, 1.7, 9.95], [-5.42, 7.29, 9.93], [-2.66, 2.74, 10.49], [-5.44, 8.32, 10.5], [0.28, 3.69, 11.28], [-5.74, 3.65, 11.16], [-7.98, 6.02, 11.68], [-1.88, 6.02, 11.7], [-2.71, 5.55, 12.4], [3.36, 5.55, 12.39], [-3.54, 5.08, 13.09], [2.55, 5.08, 13.09], [-5.68, 7.43, 13.7], [-3.07, 1.94, 13.7], [-0.03, 2.87, 14.31], [-2.64, 8.36, 14.31], [-0.03, 3.86, 14.96], [-6.11, 3.86, 14.96], [-0.03, 4.85, 15.61], [-6.11, 4.85, 15.61], [-0.45, 0.29, 16.22], [-3.07, 5.78, 16.22], [-5.22, 8.13, 16.83], [-2.6, 2.63, 16.83], [-3.5, 2.21, 17.48], [-6.11, 7.7, 17.48], [-0.92, 7.27, 18.13], [-7.0, 7.27, 18.13], [-3.07, 9.62, 18.74], [-0.45, 4.13, 18.74], [2.59, 5.06, 19.35], [-3.5, 5.06, 19.35], [-0.88, 0.56, 20.0], [-3.5, 6.05, 20.0], [-0.88, 1.55, 20.65], [-3.5, 7.04, 20.65], [-6.54, 7.97, 21.26], [-0.45, 7.97, 21.26], [-6.11, 4.8, 21.84], [-0.01, 4.83, 21.84], [-0.82, 4.36, 22.55], [-3.48, 9.84, 22.53], [-1.62, 3.89, 23.26], [-4.32, 9.39, 23.21], [-3.86, 6.21, 23.79], [2.22, 6.25, 23.75], [-6.97, 7.12, 24.31], [-0.76, 7.14, 24.39], [-6.99, 8.16, 24.87], [-0.72, 8.13, 25.03], [1.68, 3.7, 25.41], [-4.16, 3.62, 25.66], [-3.73, 9.98, 26.51], [-1.15, 4.57, 26.59], [-3.1, 6.85, 26.72], [-4.26, 6.86, 26.94], [-5.41, 6.91, 27.14], [-2.01, 8.94, 53.14], [-4.63, 10.59, 53.14], [0.6, 1.53, 51.61], [-5.92, 5.64, 50.75], [3.21, 5.65, 49.82], [-3.31, 9.76, 48.96], [-6.78, 6.2, 47.43], [-5.06, 5.09, 47.41], [-0.12, 0.09, 44.32], [-3.64, 9.96, 44.3], [-7.1, 6.39, 42.77], [-4.93, 5.02, 41.91], [-4.5, 10.51, 40.97], [-2.32, 9.14, 40.11], [-5.79, 5.58, 38.59], [0.28, 1.72, 38.56], [-7.83, 4.95, 35.47], [-2.65, 9.33, 35.45], [-6.11, 5.77, 33.92], [0.4, 1.65, 33.07], [-3.52, 9.89, 32.13], [3.0, 5.78, 31.28], [-4.78, 4.93, 29.72], [-7.42, 6.59, 29.78], [2.34, 6.2, 53.14], [-0.28, 7.85, 53.14], [-3.75, 4.28, 51.61], [-1.57, 2.9, 50.75], [-1.14, 8.39, 49.82], [1.04, 7.02, 48.96], [-2.43, 3.46, 47.43], [-0.71, 2.35, 47.41], [-4.47, 2.83, 44.32], [0.71, 7.21, 44.3], [-2.75, 3.65, 42.77], [-0.58, 2.27, 41.91], [-0.15, 7.77, 40.97], [2.03, 6.39, 40.11], [-1.44, 2.83, 38.59], [-4.07, 4.47, 38.56], [-3.48, 2.21, 35.47], [1.7, 6.59, 35.45], [-1.76, 3.02, 33.92], [-3.94, 4.4, 33.08], [0.84, 7.14, 32.13], [-1.34, 8.52, 31.3], [-0.44, 2.18, 29.71], [-3.06, 3.84, 29.77], [-3.74, 6.2, 53.14], [-6.37, 7.85, 53.14], [2.34, 4.28, 51.61], [-4.18, 8.39, 50.75], [1.48, 2.9, 49.82], [-5.05, 7.02, 48.96], [-5.04, 8.95, 47.43], [-3.33, 7.84, 47.41], [1.61, 2.83, 44.32], [-5.37, 7.21, 44.3], [-5.37, 9.14, 42.77], [-3.19, 7.77, 41.91], [-6.24, 7.77, 40.97], [-4.05, 6.39, 40.11], [-4.05, 8.32, 38.59], [2.01, 4.47, 38.56], [-6.1, 7.7, 35.47], [-4.38, 6.59, 35.45], [-4.38, 8.52, 33.92], [2.14, 4.39, 33.06], [-5.25, 7.15, 32.13], [1.27, 3.03, 31.28], [-3.09, 7.72, 29.81], [-5.72, 9.36, 29.72], [0.61, 3.45, 53.14], [-2.02, 5.1, 53.14], [-2.01, 7.02, 51.61], [0.17, 5.64, 50.75], [-2.87, 5.65, 49.82], [-0.7, 4.27, 48.96], [-0.69, 6.2, 47.43], [1.02, 5.09, 47.41], [-2.74, 5.58, 44.32], [-1.02, 4.47, 44.3], [-1.02, 6.39, 42.77], [1.16, 5.02, 41.91], [-1.89, 5.02, 40.97], [0.29, 3.64, 40.11], [0.3, 5.58, 38.59], [-2.34, 7.21, 38.56], [-1.75, 4.95, 35.47], [-0.03, 3.84, 35.45], [-0.03, 5.77, 33.92], [-2.2, 7.14, 33.08], [-0.9, 4.4, 32.13], [-3.08, 5.78, 31.29], [1.26, 4.95, 29.75], [-1.37, 6.63, 29.73]], "relaxed_positions_A": [[-4.2, 3.27, 7.34], [-1.84, 8.67, 7.7], [-2.96, 8.55, 8.09], [-4.9, 10.77, 8.58], [-2.37, 5.49, 8.45], [0.82, 6.14, 9.42], [-5.4, 6.26, 9.37], [-2.66, 1.7, 9.95], [-5.42, 7.29, 9.93], [-2.66, 2.74, 10.49], [-5.44, 8.32, 10.5], [0.28, 3.69, 11.28], [-5.74, 3.65, 11.16], [-7.98, 6.02, 11.68], [-1.88, 6.02, 11.7], [-2.71, 5.55, 12.4], [3.36, 5.55, 12.39], [-3.54, 5.08, 13.09], [2.55, 5.08, 13.09], [-5.68, 7.43, 13.7], [-3.07, 1.94, 13.7], [-0.03, 2.87, 14.31], [-2.64, 8.36, 14.31], [-0.03, 3.86, 14.96], [-6.11, 3.86, 14.96], [-0.03, 4.85, 15.61], [-6.11, 4.85, 15.61], [-0.45, 0.29, 16.22], [-3.07, 5.78, 16.22], [-5.22, 8.13, 16.83], [-2.6, 2.63, 16.83], [-3.5, 2.21, 17.48], [-6.11, 7.7, 17.48], [-0.92, 7.27, 18.13], [-7.0, 7.27, 18.13], [-3.07, 9.62, 18.74], [-0.45, 4.13, 18.74], [2.59, 5.06, 19.35], [-3.5, 5.06, 19.35], [-0.88, 0.56, 20.0], [-3.5, 6.05, 20.0], [-0.88, 1.55, 20.65], [-3.5, 7.04, 20.65], [-6.54, 7.97, 21.26], [-0.45, 7.97, 21.26], [-6.1, 4.81, 21.84], [-0.02, 4.82, 21.84], [-0.84, 4.36, 22.55], [-3.46, 9.84, 22.54], [-1.66, 3.9, 23.26], [-4.3, 9.39, 23.23], [-3.91, 6.23, 23.79], [2.21, 6.24, 23.68], [-7.03, 7.2, 24.37], [-0.77, 7.12, 24.41], [-7.01, 8.24, 24.93], [-0.75, 8.13, 25.04], [1.71, 3.78, 25.49], [-4.2, 3.64, 25.65], [-3.75, 9.96, 26.41], [-1.2, 4.58, 26.41], [-3.13, 6.84, 26.79], [-4.29, 6.85, 26.99], [-5.45, 6.9, 27.18], [-2.01, 8.95, 53.11], [-4.64, 10.6, 53.12], [0.6, 1.53, 51.58], [-5.92, 5.65, 50.72], [3.2, 5.65, 49.79], [-3.32, 9.77, 48.94], [-6.78, 6.21, 47.41], [-5.07, 5.1, 47.38], [-0.13, 0.09, 44.3], [-3.65, 9.96, 44.28], [-7.11, 6.4, 42.75], [-4.93, 5.02, 41.89], [-4.51, 10.52, 40.95], [-2.33, 9.14, 40.09], [-5.79, 5.58, 38.56], [0.27, 1.72, 38.53], [-7.84, 4.96, 35.45], [-2.66, 9.34, 35.43], [-6.12, 5.77, 33.9], [0.4, 1.65, 33.05], [-3.52, 9.89, 32.1], [2.99, 5.78, 31.25], [-4.79, 4.93, 29.71], [-7.42, 6.58, 29.75], [2.34, 6.2, 53.11], [-0.29, 7.85, 53.12], [-3.75, 4.28, 51.58], [-1.57, 2.9, 50.72], [-1.15, 8.4, 49.79], [1.03, 7.02, 48.94], [-2.44, 3.46, 47.41], [-0.72, 2.35, 47.38], [-4.48, 2.84, 44.3], [0.7, 7.22, 44.28], [-2.76, 3.65, 42.75], [-0.58, 2.28, 41.89], [-0.16, 7.77, 40.95], [2.02, 6.39, 40.09], [-1.44, 2.83, 38.56], [-4.08, 4.47, 38.53], [-3.49, 2.21, 35.45], [1.69, 6.59, 35.43], [-1.77, 3.03, 33.9], [-3.94, 4.4, 33.06], [0.83, 7.15, 32.1], [-1.33, 8.52, 31.26], [-0.45, 2.19, 29.68], [-3.07, 3.85, 29.73], [-3.75, 6.2, 53.11], [-6.37, 7.85, 53.12], [2.33, 4.28, 51.58], [-4.19, 8.39, 50.72], [1.47, 2.9, 49.79], [-5.05, 7.02, 48.94], [-5.05, 8.95, 47.41], [-3.34, 7.84, 47.38], [1.6, 2.84, 44.3], [-5.38, 7.22, 44.28], [-5.38, 9.14, 42.75], [-3.2, 7.77, 41.89], [-6.24, 7.77, 40.95], [-4.06, 6.39, 40.09], [-4.06, 8.33, 38.56], [2.0, 4.47, 38.53], [-6.1, 7.7, 35.45], [-4.39, 6.59, 35.43], [-4.38, 8.52, 33.9], [2.14, 4.39, 33.05], [-5.25, 7.15, 32.1], [1.27, 3.03, 31.25], [-3.08, 7.71, 29.77], [-5.71, 9.35, 29.71], [0.6, 3.45, 53.11], [-2.02, 5.11, 53.12], [-2.02, 7.03, 51.58], [0.16, 5.65, 50.72], [-2.88, 5.65, 49.79], [-0.7, 4.27, 48.94], [-0.7, 6.21, 47.41], [1.01, 5.1, 47.38], [-2.74, 5.58, 44.3], [-1.03, 4.47, 44.28], [-1.03, 6.4, 42.75], [1.15, 5.02, 41.89], [-1.89, 5.02, 40.95], [0.29, 3.65, 40.09], [0.29, 5.58, 38.56], [-2.35, 7.22, 38.53], [-1.75, 4.96, 35.45], [-0.04, 3.84, 35.43], [-0.04, 5.77, 33.9], [-2.2, 7.14, 33.06], [-0.9, 4.4, 32.1], [-3.07, 5.78, 31.26], [1.26, 4.95, 29.71], [-1.36, 6.62, 29.71]], "largest_force_eV_per_A": 0.021}, "notes_on_the_results": {"warnings": ["CsN₃'s bare levels, and so the dipole, are those of its partly filled plane, and may be far from a real surface's. So may the line-up, where the crystals hardly bond.", "The joined cell has rearranged, moving an atom of N in CsN₃ by 1.3 Å, and another search could end elsewhere."]}, "run_times": ["structure search with the learned potential PET-MAD and D3 (160 atoms): 733 s on 16 vCPUs (AMD EPYC).", "r²SCAN+rVV10 potentials and edges of a bulk crystal in our DFT code, 2 runs (8 atoms): 4 to 6 s each on 16 vCPUs (AMD EPYC).", "HSE06 band edges of a bulk crystal in our DFT code, 2 runs (8 atoms): 6 to 7 s each on 16 vCPUs (AMD EPYC).", "r²SCAN+rVV10 relaxation of a slab in our DFT code, 5 runs (64 to 160 atoms): 43 to 770 s each on 16 vCPUs (AMD EPYC, Intel Xeon).", "r²SCAN+rVV10 single point of a slab in our DFT code, 5 runs (64 to 160 atoms): 17 to 189 s each on 16 vCPUs (AMD EPYC, Intel Xeon)."]}